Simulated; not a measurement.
{"formula": "MgGa4O7", "space_group": "C2/c", "property": "Raman spectrum", "method": {"name": "harmonic modes at Γ, from force constants, Born charges and Raman tensors by perturbation theory in r²SCAN, with Placzek's formula for a powder's areas at 532 nm and 300 K, off resonance", "program": "The DFT code, with our own scripts for the modes, their symmetries and their areas", "known_error": "In our tests on 40 insulators, half of 110 measured Raman lines were met within 1.4%, and nine in ten within 7%; the line of largest area was the one that is measured strongest in 8 of 10 crystals (whose spectra we took from memory), and no efficiency was set against a measured one."}, "notes": ["Strongest means of largest area. Widths aren't calculated, and a narrow line may stand taller.", "Only a few kinds of bond are examined in naming a mode's motion, so it may also stretch others.", "The remaining notes are on the crystal's structure and ground state.", "The gap in r²SCAN is typically 20 to 30% too narrow, by our tests."], "structure": {"cell": {"a": 12.581, "b": 8.856, "c": 5.471, "beta": 104.97}, "sites": [["Mg", "4e", 0, 0.2194, 0.25], ["Ga", "8f", 0.1212, 0.4359, 0.7133], ["Ga", "8f", 0.1465, 0.0836, 0.8319], ["O", "4e", 0, 0.4541, 0.25], ["O", "8f", 0.1014, 0.2414, 0.6141], ["O", "8f", 0.1053, 0.0849, 0.1302], ["O", "8f", 0.1994, 0.4364, 0.0553]], "relaxed_in": "r²SCAN", "starting_structure": "a guess, made by putting other elements into another crystal's structure, and relaxing or resizing it with learned potentials"}, "values": {"lines_allowed_by_symmetry": 36, "strongest_line_cm-1": 587, "strongest_line_percent_of_area": 22, "strongest_line_efficiency_1e-9_per_cm_per_sr": 39, "total_efficiency_1e-9_per_cm_per_sr": 170, "lines": [{"frequency_cm-1": 90, "symmetry": "Ag", "area_percent_of_strongest": 14, "kinetic_energy_and_motion": "Ga 83%, O 15%"}, {"frequency_cm-1": 103, "symmetry": "Bg", "area_percent_of_strongest": 3, "kinetic_energy_and_motion": "Ga 68%, O 29%"}, {"frequency_cm-1": 113, "symmetry": "Bg", "area_percent_of_strongest": 13, "kinetic_energy_and_motion": "Ga 62%, O 35%"}, {"frequency_cm-1": 120, "symmetry": "Ag", "area_percent_of_strongest": 9, "kinetic_energy_and_motion": "Ga 74%, O 25%"}, {"frequency_cm-1": 132, "symmetry": "Bg", "area_percent_of_strongest": "<1", "kinetic_energy_and_motion": "Ga 59%, O 36%"}, {"frequency_cm-1": 138, "symmetry": "Ag", "area_percent_of_strongest": 9, "kinetic_energy_and_motion": "Ga 68%, O 27%"}, {"frequency_cm-1": 141, "symmetry": "Bg", "area_percent_of_strongest": 2, "kinetic_energy_and_motion": "Ga 70%, O 23%"}, {"frequency_cm-1": 148, "symmetry": "Ag", "area_percent_of_strongest": 8, "kinetic_energy_and_motion": "Ga 79%, O 19%"}, {"frequency_cm-1": 187, "symmetry": "Bg", "area_percent_of_strongest": 4, "kinetic_energy_and_motion": "O 51%, Ga 43%"}, {"frequency_cm-1": 219, "symmetry": "Ag", "area_percent_of_strongest": 43, "kinetic_energy_and_motion": "O 59%, Ga 36%"}, {"frequency_cm-1": 219, "symmetry": "Bg", "area_percent_of_strongest": "<1", "kinetic_energy_and_motion": "Ga 47%, Mg 27%, O 26%"}, {"frequency_cm-1": 249, "symmetry": "Bg", "area_percent_of_strongest": 3, "kinetic_energy_and_motion": "Ga 37%, O 33%, Mg 30%"}, {"frequency_cm-1": 251, "symmetry": "Ag", "area_percent_of_strongest": 27, "kinetic_energy_and_motion": "O 79%, Ga 16%"}, {"frequency_cm-1": 276, "symmetry": "Bg", "area_percent_of_strongest": 3, "kinetic_energy_and_motion": "O 77%, Ga 18%"}, {"frequency_cm-1": 280, "symmetry": "Ag", "area_percent_of_strongest": 5, "kinetic_energy_and_motion": "Ga 73%, O 23%"}, {"frequency_cm-1": 302, "symmetry": "Ag", "area_percent_of_strongest": 26, "kinetic_energy_and_motion": "O 73%, Ga 27%"}, {"frequency_cm-1": 320, "symmetry": "Bg", "area_percent_of_strongest": "<1", "kinetic_energy_and_motion": "O 44%, Ga 40%, Mg 16%"}, {"frequency_cm-1": 342, "symmetry": "Ag", "area_percent_of_strongest": 40, "kinetic_energy_and_motion": "Ga 50%, O 40%"}, {"frequency_cm-1": 367, "symmetry": "Bg", "area_percent_of_strongest": 1, "kinetic_energy_and_motion": "Mg 42%, Ga 41%, O 17%"}, {"frequency_cm-1": 373, "symmetry": "Ag", "area_percent_of_strongest": 11, "kinetic_energy_and_motion": "Mg 61%, O 24%, Ga 15%"}, {"frequency_cm-1": 389, "symmetry": "Bg", "area_percent_of_strongest": "<1", "kinetic_energy_and_motion": "O 47%, Mg 33%, Ga 20%"}, {"frequency_cm-1": 404, "symmetry": "Bg", "area_percent_of_strongest": "<1", "kinetic_energy_and_motion": "O 51%, Ga 31%, Mg 18%"}, {"frequency_cm-1": 519, "symmetry": "Ag", "area_percent_of_strongest": 4, "kinetic_energy_and_motion": "O 80%, Ga 19%; stretches Ga–O"}, {"frequency_cm-1": 547, "symmetry": "Ag", "area_percent_of_strongest": 22, "kinetic_energy_and_motion": "O 86%; stretches Ga–O"}, {"frequency_cm-1": 556, "symmetry": "Bg", "area_percent_of_strongest": 2, "kinetic_energy_and_motion": "O 82%, Ga 17%; stretches Ga–O"}, {"frequency_cm-1": 587, "symmetry": "Ag", "area_percent_of_strongest": 100, "kinetic_energy_and_motion": "O 91%; stretches Ga–O"}, {"frequency_cm-1": 594, "symmetry": "Bg", "area_percent_of_strongest": 1, "kinetic_energy_and_motion": "O 83%; stretches Ga–O"}, {"frequency_cm-1": 600, "symmetry": "Ag", "area_percent_of_strongest": 53, "kinetic_energy_and_motion": "O 88%; stretches Ga–O"}, {"frequency_cm-1": 631, "symmetry": "Bg", "area_percent_of_strongest": 6, "kinetic_energy_and_motion": "O 92%; stretches Ga–O"}, {"frequency_cm-1": 651, "symmetry": "Bg", "area_percent_of_strongest": 2, "kinetic_energy_and_motion": "O 92%; stretches Ga–O"}, {"frequency_cm-1": 659, "symmetry": "Ag", "area_percent_of_strongest": 11, "kinetic_energy_and_motion": "O 89%; stretches Ga–O"}, {"frequency_cm-1": 685, "symmetry": "Bg", "area_percent_of_strongest": 2, "kinetic_energy_and_motion": "O 95%; stretches Ga–O"}, {"frequency_cm-1": 694, "symmetry": "Ag", "area_percent_of_strongest": 2, "kinetic_energy_and_motion": "O 90%; stretches Ga–O"}, {"frequency_cm-1": 719, "symmetry": "Bg", "area_percent_of_strongest": 2, "kinetic_energy_and_motion": "O 94%; stretches Ga–O"}, {"frequency_cm-1": 758, "symmetry": "Bg", "area_percent_of_strongest": 10, "kinetic_energy_and_motion": "O 93%; stretches Ga–O"}, {"frequency_cm-1": 797, "symmetry": "Ag", "area_percent_of_strongest": 9, "kinetic_energy_and_motion": "O 91%; stretches Ga–O"}], "optical_modes_by_where_symmetry_allows_them": {"Raman": "17Ag + 19Bg", "infrared": "16Au + 17Bu"}, "mean_electronic_permittivity": 3.22}, "ground_state": {"method": "r²SCAN", "program": "dft", "energy_above_hull_meV_per_atom": 41, "magnetic_order": "none"}, "notes_on_the_results": {"notes": ["In the vibration at 587 cm⁻¹, with the largest move of an atom taken as 0.1 Å, the first-order changes of length include −0.04 to +0.06 Å for Ga–O (1.80 to 1.88 Å long, and changing most at 1.85) and −0.11 to 0.00 Å for Mg–O (2.01 to 2.08 Å long, and changing most at 2.01).", "For the three strongest lines, the sites with at least 15% of the kinetic energy are: O3 (64%) and O4 (22%) in the Ag line at 587 cm⁻¹; O4 (47%) and O2 (22%) in the Ag line at 600 cm⁻¹; Ga1 (29%), O2 (29%) and O4 (23%) in the Ag line at 219 cm⁻¹. An element's sites are numbered in the structure's order.", "A separate calculation of its harmonic spectrum, by frozen waves, found no imaginary mode at its own wavevectors."]}, "run_times": {"this_property": ["r²SCAN DFPT Γ-point phonons, permittivity and Born charges with their ground state (24 atoms, 36 k-points, further k-points of its own for the field's response): 65 s on 16 vCPUs (AMD EPYC).", "r²SCAN DFPT Raman tensors and χ⁽²⁾ with their ground state (24 atoms, 12 k-points, 80-point k-mesh for the density and further k-points of its own for the field's response): 3.4 min on 16 vCPUs (AMD EPYC).", "Together these used 72 vCPU-minutes."]}}